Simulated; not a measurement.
{"reaction": "TaBr5 + CH3CH(CH3)OH → Ta(CH3CH(CH3)O)Br4 + HBr", "what": "Protolysis in the gas: the CH3CH(CH3)O of CH3CH(CH3)OH takes the place of Br on Ta, and that leaves with its H.", "abbreviations": {"CH3CH(CH3)O": "isopropoxide"}, "about": "One reaction of two uncharged molecules in the gas. The first is a precursor for atomic layer or chemical vapour deposition, a fragment of one or the product of its earlier exchanges, and the other a co-reactant, etchant, by-product or radical that it may meet. Such reactions run where doses overlap, and are only analogues of those on a surface. The reaction was listed by rule, so the same pair may react faster in another way, and its molecules may never have been made. Each is taken as a monomer, though some, such as BH3 and many of Al's, dimerise. Formulas show which atoms are joined, and no multiple bonds.", "method": {"program": "PySCF 2.15.1, in Gaussian basis sets with density fitting. Elements beyond Kr have scalar-relativistic core potentials, and lighter ones no relativity.", "search": "The learned potential OrbMol-v2 searched each molecule's shapes, conformers and spins. It sought the path from random guesses with the bonds half made, and by drawing the free molecules together, and followed each saddle down on both sides. Isomers of one complex are taken to interconvert freely.", "structures": "The lowest few forms of each molecule and the lowest path's saddles were relaxed in ωB97X-D3(BJ), in def2-TZVP with def2-SVP on C and H. So were that path's intermediates, and the reactants' complex and the deepest one where the potential binds them by over 34 kJ/mol, in one whole spin. That functional also gave the harmonic vibrations (by finite differences), the dipoles, the Mayer bond orders and the Hirshfeld charges, whose free atoms are spherical, spin-restricted Hartree–Fock ones.", "energies": "Single points on those structures in def2-TZVPD, with no counterpoise correction. ωB97M-V is the main method, and each molecule has the spin that is lowest in it. Open shells are unrestricted, and so is a singlet saddle, pair's complex or molecule with a partly filled d shell, where ωB97X-D3(BJ) finds that lower. Those states were tested for stability only in that functional, from which the others start. The d⁰ molecules of Cr, Ru and Os were tested too, unless a doubt says otherwise, but are taken as open shells only where all four functionals prefer that by 8 kJ/mol or more, since exact exchange favours it. Other singlet molecules are restricted and untested. r²SCAN has no exact exchange, and usually puts barriers too low. Spin–orbit coupling is left out, but for the levels of free O, OH and halogen atoms, which are from separate first-order PBE0 runs in our DFT code.", "thermal_terms": "Ideal gases at 1 bar, of rigid rotors with unscaled harmonic vibrations, each in one conformer. The entropy of modes under about 100 cm⁻¹ is damped by Grimme's formula. All the methods share these terms.", "rates": "Transition-state theory from the free reactants over each saddle, with Eckart's tunnelling. That is in series with their meeting, as hard spheres 5 Å across, and with the products' parting, by detailed balance with such a meeting (or for a single product, with its falling apart at kT/h). They're forward rates, in the limit of high pressure, with any complex in a steady state. An error of 10 kJ/mol changes one eightfold at 300 °C. The shared entropies' error can be tenfold too, and isn't in the spread."}, "known_errors": ["Against measurements on small molecules, ωB97M-V missed three of our five marks. Its reaction enthalpies are off by 7 kJ/mol on average (8%) in 27 cases with no transition metal, which passed, and by 20 (24%) in 14 with one, which missed. Its 16 rates of abstraction are off threefold on average, which passed. Its 12 other rates are off twentyfold, and their changes between like cases by 106%, which missed. The worst are its only two of transition metals: Ti(NMe2)4 with NH3 is ten million times too slow, for no known reason, and Fe(CO)4 with H2, which changes spin, 20,000 times too fast. Its 20 activation energies are off by 7 kJ/mol (42%), which missed. In that order CCSD(T), which lacks that Ti case, is off by 6%, 16%, elevenfold, eightfold and 21%. Four more cases have no calculated rate. Nearly all the rates are of silanes and germanes, and none is of Mo, W, Ru, Rh or Ir, nor of an exchange between centres, a silylation, an addition to an oxo or a transfer of O.", "In 47 random cases with a rate, most of them small, a separate search from other random starts gave one over ten times higher in 1 (2%), by 300,000 times, and over ten times lower in 2.", "DFT refines only the potential's lowest saddle for a stage, unless that fails. "], "molecules": {"TaBr5": {"spin": "singlet", "reacting_bonds": ["Ta–Br 2.46 Å, order 1.15"], "charges_e": ["Ta +0.48"], "dipole_D": 0.01, "symmetry_number": 6}, "CH3CH(CH3)OH": {"spin": "singlet", "reacting_bonds": ["H–O 0.96 Å, order 0.98"], "dipole_D": 1.7, "symmetry_number": 1}, "Ta(CH3CH(CH3)O)Br4": {"spin": "singlet", "reacting_bonds": ["Ta–O 1.83 Å, order 1.30"], "charges_e": ["Ta +0.55"], "dipole_D": 4.83, "symmetry_number": 1}, "HBr": {"spin": "singlet", "reacting_bonds": ["H–Br 1.42 Å, order 0.99"], "dipole_D": 0.95, "symmetry_number": 1}}, "reaction_enthalpy_at_298_K_kJ_mol": {"ωB97M-V": -54.4, "PW6B95-D3(BJ)": -42.3, "PBE0-D3(BJ)": -42.0, "r²SCAN-D4": -47.7, "range": "12.4 kJ/mol, 27% of their mean size", "signs": "agree"}, "of_which_zero_point_kJ_mol": -10.9, "reaction_entropy_at_298_K_J_mol_K": -13.0, "ωB97M-V_reaction_free_energy_at_1_bar_kJ_mol": {"100 °C": -48.8, "200 °C": -46.6, "300 °C": -44.4, "400 °C": -42.1}, "paths": [{"whole_spin": "singlet", "tries": 176, "path": "The lowest found. A lower one may exist.", "stages": [{"saddle_between": "the reactants' complex and the products' complex, by descents on the potential, whose saddle is like this one", "imaginary_mode_cm-1": "710i", "enthalpy_over_the_free_reactants_at_298_K_kJ_mol": {"ωB97M-V": -21.1, "PW6B95-D3(BJ)": -14.5, "PBE0-D3(BJ)": -18.2, "r²SCAN-D4": -24.4, "range": "9.9 kJ/mol, 51% of their mean size", "signs": "agree"}, "of_which_zero_point_kJ_mol": -11.4, "entropy_at_298_K_J_mol_K": -177.7, "parting": ["Ta–Br 2.84 Å, order 0.49", "H–O 1.43 Å, order 0.19"], "forming": ["Ta–O 1.96 Å, order 0.91", "H–Br 1.55 Å, order 0.70"], "charge_on_the_first_reactants_atoms_e": -0.07, "structure_Å": "Ta 0.00 0.00 0.00; Br -1.86 0.14 -2.14; Br 1.47 -1.12 -1.63; Br 0.82 2.19 -0.73; Br -1.75 1.13 1.35; Br 1.36 -0.54 1.91; C -1.13 -3.69 1.11; H -1.57 -4.28 1.92; H -1.25 -4.24 0.16; H -0.06 -3.56 1.31; C -1.83 -2.34 1.03; H -1.68 -1.78 1.97; C -3.31 -2.42 0.70; H -3.74 -1.41 0.63; H -3.84 -2.96 1.50; H -3.47 -2.94 -0.25; O -1.17 -1.57 -0.02; H -1.86 -1.07 -1.18"}], "lowest_complexes_found": [{"what": "the reactants' complex", "enthalpy_over_the_free_reactants_at_298_K_kJ_mol": {"ωB97M-V": -98.5, "PW6B95-D3(BJ)": -92.4, "PBE0-D3(BJ)": -89.2, "r²SCAN-D4": -88.4, "range": "10.1 kJ/mol, 11% of their mean size", "signs": "agree"}, "entropy_at_298_K_J_mol_K": -166.6, "parting": ["Ta–Br 2.49 Å, order 1.05", "H–O 0.97 Å, order 0.92"], "forming": ["Ta–O 2.23 Å, order 0.39", "H–Br 2.70 Å, order 0.00"], "charge_on_the_first_reactants_atoms_e": -0.24}]}], "rates": {"°C": [100, 200, 300, 400], "log10_rate_constant_cm3_per_molecule_and_s": {"ωB97M-V": [-12.9, -13.4, -13.8, -14.0], "PW6B95-D3(BJ)": [-13.8, -14.2, -14.4, -14.5], "PBE0-D3(BJ)": [-13.3, -13.8, -14.0, -14.2], "r²SCAN-D4": [-12.4, -13.1, -13.5, -13.7], "range": [1.4, 1.1, 0.9, 0.8]}, "ωB97M-V_log10_chance_per_collision": [-3.3, -4.0, -4.3, -4.6], "ωB97M-V_limited_at_300_°C_by": "a saddle", "ωB97M-V_tunnelling_factor_at_the_highest_saddle": [1.0, 1.0, 1.0, 1.0]}, "doubts": ["Some of these results are doubtful; see the notes after them."], "notes_on_the_results": {"doubts": ["Its highest saddle lies below the free reactants in electronic energy, where transition-state theory overstates the rate. No barrier was sought on the way into the complex before it."]}, "run_times": ["search over shapes, conformers and spins, with the learned potential OrbMol-v2, 4 runs (2 to 16 atoms): 14 to 59 s each on 4 vCPUs (AMD EPYC).", "ωB97X-D3(BJ) relaxations and vibrations, and single points in four functionals, in PySCF (6 atoms): 1,615 s on 8 vCPUs (AMD EPYC).", "ωB97X-D3(BJ) relaxations and vibrations, and single points in four functionals, in PySCF, 2 runs (2 to 12 atoms): 10 to 201 s each on 4 vCPUs (AMD EPYC).", "ωB97X-D3(BJ) relaxations and vibrations, and single points in four functionals, in PySCF (16 atoms): 3,819 s on 16 vCPUs (AMD EPYC).", "search for a reaction's path, with the learned potential OrbMol-v2, 2 runs (18 atoms): 576 to 579 s each on 16 vCPUs (AMD EPYC).", "ωB97X-D3(BJ) saddle search and vibrations, and single points in four functionals, in PySCF (18 atoms): 3,059 s on 16 vCPUs (Intel Xeon).", "ωB97X-D3(BJ) relaxation of a complex, its vibrations, and single points in four functionals, in PySCF (18 atoms): 3,360 s on 16 vCPUs (AMD EPYC)."]}